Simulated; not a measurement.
{"series": "Selective deposition: HfCp(OMe)₃ [(cyclopentadienyl)trimethoxohafnium] on a layer of BuSH [butanethiol] on each surface", "what_changes": "the surface", "about": "These values are gathered from the members' own records, and the series may have further members that aren't given here. A pair of members is compared in the methods that have both. The methods disagree on it if two put it in opposite orders, each by more than any stated margin, and it's otherwise too close to tell if one is within that margin. Signs are counted likewise. A percentage is null where the mean size is within the margin. Agreement between methods doesn't show that they're right.", "quantities": [{"quantity": "the whole precursor's adsorption energy on the full layer, in eV", "methods_and_checks": ["Plane-wave PAW DFT on slabs in the DFT code. Learned potentials proposed the structures, r²SCAN+rVV10 converged them, and any other method is a single point on those. Energies have no zero-point terms. Each member has the fastest of its searched reactions, by transition-state theory at 250 °C and 10 Pa, so the sort can change along the series. A product can fall back until its by-product leaves, or until a further step uses it up, which is assumed to take a second. An H atom that splits off an arriving molecule on a metal is assumed not to return. The layer is one packing in a small periodic cell, on an ideal slab, and a missing molecule repeats in every cell. A real layer has a range of gaps, and boundaries and dirt, and can spread aside to make room. A co-reactant can also change it, as by hydrolysing a silane's remaining ligands. So these numbers don't say whether a real film grows. No barrier in a layer has been checked against a measurement. Forty cases on layers were searched again, from another seed and with twice the effort. In r²SCAN+rVV10, 76 bound states moved by 0.06 eV on average (5% of the binding), and three were lower by 0.2 to 0.9 eV. 126 reactions' tops moved by 0.15 eV (13% of their mean distance from the gas's level): 12 were lower by 0.2 to 1.3 eV, and 14 higher by 0.2 to 1.0. So the fastest rate at 250 °C moved over a hundredfold on 17 of 75 faces. Both searches share their potentials and their rules for sites, and can miss the same path. These are calculated steps on ideal slabs, and no forecast of whether or where a film grows, even where the methods agree. A rule that we built on such steps called 22 of 50 published cases of selective deposition rightly (44%), where always saying “no selectivity” gets 25."], "members": [{"member": "amorphous HfO₂ with 6.7 OH per nm²", "r²SCAN+rVV10": -0.75, "rev-vdW-DF2": -0.64, "optB88-vdW": -0.96, "HSE06-D3(BJ)": -0.77, "ωB97M-V": -0.84}, {"member": "bare Cu(111)", "r²SCAN+rVV10": -0.42, "rev-vdW-DF2": -0.39, "optB88-vdW": -0.62}, {"member": "bare Ru(0001)", "r²SCAN+rVV10": -0.55, "rev-vdW-DF2": -0.45, "optB88-vdW": -0.71}, {"member": "bare W(110)", "r²SCAN+rVV10": -0.45, "rev-vdW-DF2": -0.38, "optB88-vdW": -0.59}], "agreement": {"margin": 0.1, "all methods": {"on_each_member's_sign": {"agree": 4, "disagree": 0}, "on_each_pair's_order": {"agree": 3, "disagree": 0, "too_close_to_tell": 3}}, "rev-vdW-DF2 against r²SCAN+rVV10": {"on_each_member's_sign": {"agree": 4, "disagree": 0}, "on_each_pair's_order": {"agree": 3, "disagree": 0, "too_close_to_tell": 3}, "mean_difference": 0.0775, "mean_absolute_difference_as_percent_of_the_mean_size": 14.3, "mean_absolute_difference_in_changes_between_members_as_percent_of_their_mean_size": 24.8}, "optB88-vdW against r²SCAN+rVV10": {"on_each_member's_sign": {"agree": 4, "disagree": 0}, "on_each_pair's_order": {"agree": 3, "disagree": 0, "too_close_to_tell": 3}, "mean_difference": -0.177, "mean_absolute_difference_as_percent_of_the_mean_size": 32.7, "mean_absolute_difference_in_changes_between_members_as_percent_of_their_mean_size": 22.9}}}, {"quantity": "the energy of the fastest reaction's top on the full layer, from the reactants, in eV"}, {"quantity": "the whole precursor's adsorption energy on the layer with one molecule missing, in eV", "methods_and_checks": ["Plane-wave PAW DFT on slabs in the DFT code. Learned potentials proposed the structures, r²SCAN+rVV10 converged them, and any other method is a single point on those. Energies have no zero-point terms. Each member has the fastest of its searched reactions, by transition-state theory at 250 °C and 10 Pa, so the sort can change along the series. A product can fall back until its by-product leaves, or until a further step uses it up, which is assumed to take a second. An H atom that splits off an arriving molecule on a metal is assumed not to return. The layer is one packing in a small periodic cell, on an ideal slab, and a missing molecule repeats in every cell. A real layer has a range of gaps, and boundaries and dirt, and can spread aside to make room. A co-reactant can also change it, as by hydrolysing a silane's remaining ligands. So these numbers don't say whether a real film grows. No barrier in a layer has been checked against a measurement. Forty cases on layers were searched again, from another seed and with twice the effort. In r²SCAN+rVV10, 76 bound states moved by 0.06 eV on average (5% of the binding), and three were lower by 0.2 to 0.9 eV. 126 reactions' tops moved by 0.15 eV (13% of their mean distance from the gas's level): 12 were lower by 0.2 to 1.3 eV, and 14 higher by 0.2 to 1.0. So the fastest rate at 250 °C moved over a hundredfold on 17 of 75 faces. Both searches share their potentials and their rules for sites, and can miss the same path. These are calculated steps on ideal slabs, and no forecast of whether or where a film grows, even where the methods agree. A rule that we built on such steps called 22 of 50 published cases of selective deposition rightly (44%), where always saying “no selectivity” gets 25."], "members": [{"member": "amorphous HfO₂ with 6.7 OH per nm²", "r²SCAN+rVV10": -1.56, "rev-vdW-DF2": -1.25, "optB88-vdW": -1.63, "HSE06-D3(BJ)": -1.54, "ωB97M-V": -1.74}, {"member": "bare Cu(111)", "r²SCAN+rVV10": -0.83, "rev-vdW-DF2": -0.67, "optB88-vdW": -1.05}, {"member": "bare Ru(0001)", "r²SCAN+rVV10": -0.73, "rev-vdW-DF2": -0.54, "optB88-vdW": -0.93}, {"member": "bare W(110)", "r²SCAN+rVV10": -0.73, "rev-vdW-DF2": -0.64, "optB88-vdW": -0.96}], "agreement": {"margin": 0.1, "all methods": {"on_each_member's_sign": {"agree": 4, "disagree": 0}, "on_each_pair's_order": {"agree": 3, "disagree": 0, "too_close_to_tell": 3}}, "rev-vdW-DF2 against r²SCAN+rVV10": {"on_each_member's_sign": {"agree": 4, "disagree": 0}, "on_each_pair's_order": {"agree": 3, "disagree": 0, "too_close_to_tell": 3}, "mean_difference": 0.187, "mean_absolute_difference_as_percent_of_the_mean_size": 19.5, "mean_absolute_difference_in_changes_between_members_as_percent_of_their_mean_size": 26.6}, "optB88-vdW against r²SCAN+rVV10": {"on_each_member's_sign": {"agree": 4, "disagree": 0}, "on_each_pair's_order": {"agree": 3, "disagree": 0, "too_close_to_tell": 3}, "mean_difference": -0.18, "mean_absolute_difference_as_percent_of_the_mean_size": 18.7, "mean_absolute_difference_in_changes_between_members_as_percent_of_their_mean_size": 19.3}}}, {"quantity": "the energy of the fastest reaction's top on the layer with one molecule missing, from the reactants, in eV"}]}